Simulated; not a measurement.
{"subject": "Diffusion of O as an interstitial, or on a site beside an interstitial N atom, along the Σ13 (31-40) twin boundary of TaN (WC type)", "series": ["Interstitials diffusing along the Σ13 (31-40) twin boundary of TaN (WC type), in which the moving element changes", "Diffusion of O as an interstitial, or on a site beside an interstitial N atom, along grain boundaries of TaN (WC type), in which the boundary changes"], "method": "Plane-wave PAW r²SCAN in our DFT code, at a cutoff of 540 eV, with no spin–orbit coupling, zero-point energy, tunnelling or entropy. The periodic cell has 216 sites and one defect, 8.7 Å from its images. Its size is fixed, as are the atoms at its second boundary, 13.0 Å away. The perfect crystal's cell has 128 sites, and meshes that are about as dense. A learned potential proposed the defect's forms and the hops between them, some of several atoms at once, within about 4.5 Å of the boundary. An optimiser of ours then relaxed on r²SCAN's forces the forms that might be lowest, and the forms and saddles of the lowest routes, aiming at 0.03 eV/Å, on 4 k-points and with a Gaussian smearing of 0.25 eV. Those runs had no spin. It passed by those of the host's hops that the potential, corrected by the case's DFT results, put about 0.3 eV or more under their route's top. For some lesser hop it found only a path that stays under the route's top, and no saddle. Hops in which atoms pass from site to site in a ring round the cell were left out. Each relaxed hop was traced from end to end, in steps that move no atom by more than about 1 Å, so a short one may have no points but its ends and its top. No frequencies were calculated. Each energy is a single point on 22 k-points, with a search for lower electronic states, extrapolated from a smearing of 0.15 eV. There the program solves a few k-points and interpolates to the rest, and the search's trials take a coarser mesh. The other methods are such single points on r²SCAN's deciding structures, on 22 k-points, scaled to their own volume of TaN: PBEsol (510 eV, lengths × 0.9954) and RPBE (510 eV, lengths × 1.0098). Lengths, charges and moments are r²SCAN's. A route is a chain of hops that carries O on without end, at least partly along the named direction, and its migration barrier is its highest point over that defect's lowest form. A guest and its vacancy or extra atom travel together, within about half the cell's width, so routes on which they part are left out. Of the host's atoms only N was sent from site to site, so forms and routes with antisites weren't sought, though any that turned up count. They could raise or lower the barrier. Each migration barrier counts from the lowest state in its own cell, so where the boundary binds the mover it can have a higher one than the crystal and still carry more.", "known_errors": "In random cases without a gap, a second search, twice as hard and on another potential, changed the easiest direction's value by 0.03 eV on average (2% of the mean value), and by over 0.1 eV in 4 of 32, and the other direction's by 0.02 eV on average (1% of the mean value), and by over 0.1 eV in 3 of 32. In tests, mostly of metals' grain boundaries, a new search in a cell of about twice the area changed the easiest direction's value by 0.15 eV on average (8% of the mean value), and by over 0.1 eV in 7 of 12, and the other direction's by 0.13 eV on average (6% of the mean value), and by over 0.1 eV in 3 of 11. One ordered boundary or interface at 0 K isn't a real one, which is more disordered and has many routes.", "lab_check": "Too few measurements could be compared to pass or fail our migration barriers in conducting compounds. The mean error of r²SCAN was 1.56 eV for 3 loosely measured activation energies of guests in films of TiN (205% of their size, with all of ours too high). Such measurements disagree widely, and a film may have open gaps between its grains.", "clean_boundary": {"method": "r²SCAN", "crystal": "WC type", "sigma": 13, "disorientation_deg": 27.8, "energy_J_m2": 2.089, "excess_volume_A": 0.3, "work_of_separation_J_m2": 4.46, "roomiest_hole_radius_A": 2.16, "roomiest_hole_radius_in_the_bulk_A": 1.84, "repeat_in_coincidence_cells": 1, "found_by": "A search of 6,827 trials on interatomic potentials, ranked by the learned PET-MAD, varied the grains' slide, the boundary's number of atoms and its repeat, at the crystal's composition. r²SCAN relaxed the lowest candidates, and this is the lowest of those that ended soundly, or the simplest that ties with it."}, "in_the_perfect_crystal": [{"defect": "O as an interstitial, or on a site beside an interstitial N atom", "searched": {"PET-MAD": {"starts": 83, "forms": 16, "paths": 301}, "r²SCAN": {"forms": 1, "paths": 1}}, "forms": [{"form": "A", "O": {"neighbours_A": {"Ta": [1.86, 1.86, 1.86], "N": [2.35, 2.35, 2.35, 2.35, 2.35, 2.35]}, "next_atom_beyond_those_A": 3.35, "Voronoi_volume_A3": 8.2, "from_the_nearest_N_site_A": 2.23, "Bader_charge_e": -1.19}, "over_the_lowest_form_eV": {"r²SCAN": 0.0}}], "main_hops": [{"hop": 1, "between_forms": ["A", "A"], "atoms_that_move_A": [["O", 2.88]], "O_at_the_top": {"neighbours_A": {"N": [2.04, 2.04, 2.04], "Ta": [2.22, 2.22, 2.22, 2.22, 2.22, 2.22]}, "next_atom_beyond_those_A": 3.32, "Voronoi_volume_A3": 8.0, "Bader_charge_e": -1.31}, "top_over_its_two_ends_eV": {"r²SCAN": [4.25, 4.25]}, "top_over_the_lowest_form_eV": {"r²SCAN": 4.25}}], "lowest_route_in_any_direction": {"hops_in_a_repeat": 1, "repeat_A": 2.88, "highest_hop": 1, "migration_barrier_eV": {"r²SCAN": 4.25, "PBEsol": 3.6, "RPBE": 3.76}}}], "at_the_boundary": [{"defect": "O as an interstitial, or on a site beside an interstitial N atom", "searched": {"PET-MAD": {"starts": 280, "forms": 116, "paths": 736}, "r²SCAN": {"forms": 17, "paths": 9, "further_tops_looked_at": 14}}, "forms": [{"form": "A", "O": {"height_A": 0.39, "neighbours_A": {"Ta": [2.02, 2.07, 2.07]}, "next_atom_beyond_those_A": 2.47, "Voronoi_volume_A3": 11.1, "from_the_nearest_N_site_A": 2.38, "Bader_charge_e": -1.31}, "over_the_lowest_form_eV": {"r²SCAN": 0.0}}, {"form": "B", "O": {"height_A": 1.02, "neighbours_A": {"Ta": [1.92, 1.99, 1.99, 2.02]}, "next_atom_beyond_those_A": 2.44, "Voronoi_volume_A3": 10.6, "from_the_nearest_N_site_A": 2.38, "Bader_charge_e": -1.35}, "over_the_lowest_form_eV": {"r²SCAN": 0.7}}, {"form": "C", "O": {"height_A": 4.78, "neighbours_A": {"Ta": [1.88, 1.89, 1.89], "N": [2.35, 2.35, 2.37, 2.37, 2.44, 2.44]}, "next_atom_beyond_those_A": 3.29, "Voronoi_volume_A3": 8.6, "from_the_nearest_N_site_A": 2.18, "Bader_charge_e": -1.21}, "over_the_lowest_form_eV": {"r²SCAN": 3.02}}, {"form": "D", "O": {"height_A": 2.93, "neighbours_A": {"Ta": [1.82, 1.84, 1.87]}, "next_atom_beyond_those_A": 2.3, "Voronoi_volume_A3": 8.1, "from_the_nearest_N_site_A": 2.15, "Bader_charge_e": -1.19}, "over_the_lowest_form_eV": {"r²SCAN": 4.35}}], "main_hops": [{"hop": 1, "between_forms": ["A", "B"], "atoms_that_move_A": [["O", 1.91]], "O_at_the_top": {"height_A": 0.5, "neighbours_A": {"Ta": [1.92, 1.93]}, "next_atom_beyond_those_A": 2.37, "Voronoi_volume_A3": 11.7, "Bader_charge_e": -1.32}, "top_over_its_two_ends_eV": {"r²SCAN": [2.4, 1.7]}, "top_over_the_lowest_form_eV": {"r²SCAN": 2.4}}, {"hop": 2, "between_forms": ["one that isn't listed", "one that isn't listed"], "atoms_that_move_A": [["O", 2.37], ["N", 0.83]], "O_at_the_top": {"height_A": 4.26, "neighbours_A": {"Ta": [1.86, 2.07, 2.09], "N": [1.99]}, "next_atom_beyond_those_A": 2.37, "Voronoi_volume_A3": 9.9, "Bader_charge_e": -1.23}, "top_over_the_lowest_form_eV": {"r²SCAN": 6.85}}, {"hop": 3, "between_forms": ["D", "C"], "atoms_that_move_A": [["O", 2.77]], "O_at_the_top": {"height_A": 3.7, "neighbours_A": {"Ta": [1.82, 2.11], "N": [2.09, 2.09]}, "next_atom_beyond_those_A": 2.36, "Voronoi_volume_A3": 10.3, "Bader_charge_e": -1.17}, "top_over_its_two_ends_eV": {"r²SCAN": [2.53, 3.86]}, "top_over_the_lowest_form_eV": {"r²SCAN": 6.88}}], "lowest_route_along_[0001]": {"hops_in_a_repeat": 2, "repeat_A": {"[0001]": 2.88, "[5-720]": 0.0}, "highest_hop": 1, "migration_barrier_eV": {"r²SCAN": 2.4, "PBEsol": 2.21, "RPBE": 2.13}}, "lowest_route_along_[5-720]": {"hops_in_a_repeat": 13, "repeat_A": {"[0001]": 8.65, "[5-720]": 10.59}, "highest_hop": 3, "migration_barrier_eV": {"r²SCAN": 6.88, "PBEsol": 6.55, "RPBE": 6.2}}}], "result": {"in the perfect crystal": {"migration_barrier_eV": {"r²SCAN": 4.25, "PBEsol": 3.6, "RPBE": 3.76}}, "along [0001]": {"migration_barrier_eV": {"r²SCAN": 2.4, "PBEsol": 2.21, "RPBE": 2.13}}, "along [5-720]": {"migration_barrier_eV": {"r²SCAN": 6.88, "PBEsol": 6.55, "RPBE": 6.2}}, "segregation_energy_eV_negative_if_bound": {"r²SCAN": -3.7, "PBEsol": -3.65, "RPBE": -3.36}, "easiest_top_over_the_lowest_state_in_the_perfect_crystal_eV": {"r²SCAN": -1.3, "PBEsol": -1.44, "RPBE": -1.23}, "easiest_direction_less_the_perfect_crystal_eV": {"r²SCAN": -1.86, "PBEsol": -1.39, "RPBE": -1.63}, "agreement": "The methods agree on the sign. In r²SCAN, PBEsol and RPBE the migration barrier is lower along the boundary. They span 0.47 eV, or 25% of the largest.", "with_the_segregation_energy_counted": {"about": "That difference plus the segregation energy is the change in the activation energy of the flux that this defect carries, while it's dilute and in equilibrium with the perfect crystal. A strongly bound one soon fills its sites, and then gains less. Another defect may carry more.", "easiest_direction_less_the_perfect_crystal_eV": {"r²SCAN": -5.55, "PBEsol": -5.04, "RPBE": -5.0}, "agreement": "The methods agree on the sign. In r²SCAN, PBEsol and RPBE that flux has a lower activation energy along the boundary. They span 0.55 eV, or 10% of the largest."}, "second_code": "On the same structures and the relaxations' k-points, r²SCAN gives the easiest route a migration barrier of 2.39 eV in our DFT code and 2.40 eV in VASP, 0% apart.", "log10_rates": {"about": "The common logarithm of (kT/h) exp(−E/kT), per second, with that migration barrier as E. The prefactor is assumed, and entropies and correlation are left out, so it may be off by a few powers of ten. It's for a defect that is already there.", "at_100_C": {"easiest direction": {"r²SCAN": -19.5, "PBEsol": -17.0, "RPBE": -15.9, "spread": 3.6}, "perfect crystal": {"r²SCAN": -44.5, "PBEsol": -35.7, "RPBE": -37.9, "spread": 8.8}}, "at_400_C": {"easiest direction": {"r²SCAN": -4.8, "PBEsol": -3.4, "RPBE": -2.8, "spread": 2.0}, "perfect crystal": {"r²SCAN": -18.7, "PBEsol": -13.8, "RPBE": -15.0, "spread": 4.9}}}}, "structures": {"of": "O as an interstitial, or on a site beside an interstitial N atom, at the boundary, relaxed in r²SCAN", "cell_A": [[8.6542, 0.0, 0.0], [0.0, 10.5877, 0.0], [0.0, 0.0, 25.9979]], "boundary_at_z_A": 13.0, "symbols": "Ta Ta Ta Ta Ta Ta Ta Ta Ta Ta Ta Ta Ta Ta Ta Ta Ta Ta N N N N N N N N N N N N N N N Ta Ta Ta Ta Ta Ta Ta Ta Ta Ta Ta Ta Ta Ta Ta Ta Ta Ta Ta Ta Ta Ta Ta Ta Ta Ta Ta Ta Ta Ta Ta Ta Ta Ta Ta Ta Ta Ta Ta Ta Ta Ta Ta Ta Ta Ta Ta Ta Ta Ta Ta Ta Ta Ta Ta Ta Ta Ta Ta Ta Ta Ta Ta Ta Ta Ta Ta Ta Ta Ta Ta Ta Ta Ta Ta Ta Ta Ta Ta Ta Ta Ta Ta Ta Ta Ta Ta Ta Ta Ta N N N N N N N N N N N N N N N N N N N N N N N N N N N N N N N N N N N N N N N N N N N N N N N N N N N N N N N N N N N N N N N N N N N N N N N N N N N N N N N N N N N N N N N N N N N N N O", "lowest_form_A": [[2.16, 8.17, 0.4], [2.16, 5.35, 1.26], [0.72, 2.62, 1.75], [0.72, 2.69, 24.22], [0.72, 5.56, 24.72], [2.16, 0.36, 25.87], [5.05, 8.17, 0.4], [5.05, 5.35, 1.26], [3.61, 2.62, 1.75], [3.61, 2.69, 24.22], [3.61, 5.56, 24.72], [5.05, 0.36, 25.87], [7.93, 8.17, 0.4], [7.93, 5.35, 1.26], [6.49, 2.62, 1.75], [6.49, 2.69, 24.22], [6.49, 5.56, 24.72], [7.93, 0.36, 25.87], [0.72, 4.06, 0.29], [0.72, 6.65, 0.44], [0.72, 0.65, 1.41], [2.16, 7.12, 24.24], [0.72, 9.45, 25.33], [3.61, 4.06, 0.29], [3.61, 6.65, 0.44], [3.61, 0.65, 1.41], [5.05, 7.12, 24.24], [3.61, 9.45, 25.33], [6.49, 4.06, 0.29], [6.49, 6.65, 0.44], [6.49, 0.65, 1.41], [7.93, 7.12, 24.24], [6.49, 9.45, 25.33], [2.16, 10.25, 2.64], [2.16, 7.42, 3.35], [2.16, 4.56, 4.07], [2.16, 1.76, 4.74], [2.16, 9.48, 5.46], [2.16, 6.62, 6.17], [2.16, 3.77, 6.89], [2.16, 0.93, 7.6], [2.16, 8.66, 8.27], [2.16, 5.84, 8.98], [2.16, 3.0, 9.75], [2.16, 0.05, 10.39], [2.14, 7.9, 11.2], [2.17, 5.03, 11.74], [0.71, 10.23, 12.86], [0.72, 2.41, 13.4], [0.71, 5.21, 14.28], [2.14, 7.94, 14.76], [0.72, 0.32, 15.63], [0.72, 3.14, 16.36], [0.72, 6.02, 17.09], [0.72, 8.83, 17.75], [0.72, 1.1, 18.46], [0.72, 3.96, 19.18], [0.72, 6.82, 19.9], [0.72, 9.66, 20.61], [0.72, 1.93, 21.28], [0.72, 4.75, 21.98], [0.72, 7.6, 22.75], [0.72, 10.56, 23.42], [5.05, 10.25, 2.64], [5.05, 7.42, 3.35], [5.05, 4.56, 4.07], [5.05, 1.76, 4.74], [5.05, 9.48, 5.46], [5.05, 6.62, 6.17], [5.05, 3.77, 6.89], [5.05, 0.93, 7.6], [5.05, 8.66, 8.27], [5.05, 5.84, 8.98], [5.05, 3.0, 9.75], [5.05, 0.05, 10.39], [5.07, 7.9, 11.2], [5.04, 5.03, 11.74], [3.61, 10.31, 12.8], [3.61, 2.44, 13.42], [3.61, 5.22, 14.27], [5.07, 7.94, 14.76], [3.61, 0.32, 15.6], [3.61, 3.15, 16.36], [3.61, 6.02, 17.08], [3.61, 8.82, 17.75], [3.61, 1.1, 18.46], [3.61, 3.96, 19.18], [3.61, 6.82, 19.9], [3.61, 9.66, 20.61], [3.61, 1.93, 21.28], [3.61, 4.75, 21.98], [3.61, 7.6, 22.75], [3.61, 10.56, 23.42], [7.93, 10.25, 2.64], [7.93, 7.42, 3.35], [7.93, 4.56, 4.07], [7.93, 1.76, 4.74], [7.93, 9.48, 5.46], [7.93, 6.62, 6.17], [7.93, 3.77, 6.89], [7.93, 0.93, 7.6], [7.93, 8.66, 8.27], [7.93, 5.84, 8.98], [7.93, 3.0, 9.75], [7.93, 0.05, 10.4], [7.93, 7.92, 11.2], [7.93, 5.04, 11.73], [6.5, 10.23, 12.86], [6.49, 2.41, 13.41], [6.5, 5.21, 14.28], [7.93, 7.96, 14.77], [6.49, 0.32, 15.63], [6.49, 3.14, 16.36], [6.49, 6.02, 17.09], [6.49, 8.83, 17.75], [6.49, 1.1, 18.46], [6.49, 3.96, 19.18], [6.49, 6.82, 19.9], [6.49, 9.66, 20.61], [6.49, 1.93, 21.28], [6.49, 4.75, 21.98], [6.49, 7.6, 22.75], [6.49, 10.56, 23.42], [0.72, 8.63, 2.16], [0.72, 5.77, 2.94], [0.72, 3.0, 3.76], [0.72, 0.11, 4.28], [0.72, 7.85, 5.0], [0.72, 5.0, 5.72], [0.72, 2.13, 6.42], [0.72, 9.89, 7.11], [0.72, 7.04, 7.81], [0.72, 4.2, 8.53], [0.72, 1.37, 9.29], [0.72, 9.04, 9.89], [0.73, 6.31, 10.66], [0.72, 3.49, 11.23], [2.15, 1.17, 12.34], [2.11, 6.47, 13.36], [2.15, 3.93, 13.45], [2.15, 9.91, 14.38], [2.16, 1.94, 15.16], [2.16, 4.8, 15.96], [2.16, 7.57, 16.77], [2.17, 10.46, 17.27], [2.16, 2.73, 18.0], [2.16, 5.58, 18.73], [2.16, 8.45, 19.43], [2.16, 0.7, 20.11], [2.16, 3.55, 20.82], [2.16, 6.4, 21.54], [2.16, 9.23, 22.3], [2.16, 1.56, 22.9], [2.16, 4.3, 23.66], [3.61, 8.63, 2.16], [3.61, 5.77, 2.94], [3.61, 3.0, 3.76], [3.61, 0.11, 4.28], [3.61, 7.85, 5.0], [3.61, 5.0, 5.72], [3.61, 2.13, 6.42], [3.61, 9.89, 7.11], [3.61, 7.04, 7.81], [3.61, 4.19, 8.53], [3.61, 1.37, 9.3], [3.61, 9.05, 9.9], [3.61, 6.27, 10.65], [3.61, 3.48, 11.24], [5.06, 1.17, 12.34], [5.1, 6.47, 13.36], [5.06, 3.93, 13.45], [5.06, 9.91, 14.38], [5.05, 1.94, 15.16], [5.05, 4.8, 15.96], [5.05, 7.58, 16.77], [5.04, 10.46, 17.27], [5.05, 2.73, 18.0], [5.05, 5.58, 18.73], [5.05, 8.45, 19.43], [5.05, 0.7, 20.11], [5.05, 3.55, 20.82], [5.05, 6.4, 21.54], [5.05, 9.23, 22.3], [5.05, 1.56, 22.9], [5.05, 4.3, 23.66], [6.49, 8.63, 2.16], [6.49, 5.77, 2.94], [6.49, 3.0, 3.76], [6.49, 0.11, 4.28], [6.49, 7.85, 5.0], [6.49, 5.0, 5.72], [6.49, 2.13, 6.42], [6.49, 9.89, 7.11], [6.49, 7.04, 7.81], [6.49, 4.2, 8.53], [6.49, 1.37, 9.29], [6.5, 9.04, 9.89], [6.48, 6.31, 10.66], [6.49, 3.49, 11.23], [7.93, 1.15, 12.32], [7.93, 6.52, 13.31], [7.93, 3.93, 13.44], [7.93, 9.92, 14.4], [7.93, 1.94, 15.16], [7.93, 4.8, 15.96], [7.93, 7.58, 16.78], [7.93, 10.47, 17.28], [7.93, 2.73, 18.0], [7.93, 5.58, 18.73], [7.93, 8.46, 19.43], [7.93, 0.7, 20.11], [7.93, 3.55, 20.82], [7.93, 6.4, 21.54], [7.93, 9.23, 22.31], [7.93, 1.56, 22.9], [7.93, 4.3, 23.66], [3.61, 8.3, 12.61]], "top_of_the_easiest_route_A": [[2.16, 8.17, 0.4], [2.16, 5.35, 1.26], [0.72, 2.62, 1.75], [0.72, 2.69, 24.22], [0.72, 5.56, 24.72], [2.16, 0.36, 25.87], [5.05, 8.17, 0.4], [5.05, 5.35, 1.26], [3.61, 2.62, 1.75], [3.61, 2.69, 24.22], [3.61, 5.56, 24.72], [5.05, 0.36, 25.87], [7.93, 8.17, 0.4], [7.93, 5.35, 1.26], [6.49, 2.62, 1.75], [6.49, 2.69, 24.22], [6.49, 5.56, 24.72], [7.93, 0.36, 25.87], [0.72, 4.06, 0.29], [0.72, 6.65, 0.44], [0.72, 0.65, 1.41], [2.16, 7.12, 24.24], [0.72, 9.45, 25.33], [3.61, 4.06, 0.29], [3.61, 6.65, 0.44], [3.61, 0.65, 1.41], [5.05, 7.12, 24.24], [3.61, 9.45, 25.33], [6.49, 4.06, 0.29], [6.49, 6.65, 0.44], [6.49, 0.65, 1.41], [7.93, 7.12, 24.24], [6.49, 9.45, 25.33], [2.16, 10.25, 2.63], [2.16, 7.42, 3.34], [2.16, 4.54, 4.06], [2.16, 1.74, 4.74], [2.15, 9.46, 5.45], [2.15, 6.6, 6.15], [2.15, 3.74, 6.88], [2.16, 0.91, 7.6], [2.14, 8.63, 8.23], [2.14, 5.78, 8.93], [2.16, 2.96, 9.74], [2.16, 0.02, 10.39], [2.01, 7.79, 11.0], [2.15, 5.0, 11.73], [0.8, 10.13, 12.94], [0.74, 2.38, 13.41], [0.72, 5.22, 14.27], [2.16, 7.97, 14.78], [0.74, 0.36, 15.68], [0.74, 3.18, 16.37], [0.74, 6.05, 17.08], [0.74, 8.85, 17.76], [0.74, 1.13, 18.49], [0.73, 3.98, 19.18], [0.73, 6.84, 19.91], [0.73, 9.68, 20.62], [0.73, 1.95, 21.29], [0.73, 4.76, 21.99], [0.72, 7.61, 22.76], [0.72, 10.57, 23.42], [5.04, 10.25, 2.63], [5.04, 7.42, 3.34], [5.04, 4.54, 4.07], [5.04, 1.74, 4.74], [5.04, 9.46, 5.46], [5.04, 6.6, 6.16], [5.04, 3.75, 6.89], [5.04, 0.91, 7.6], [5.03, 8.64, 8.27], [5.02, 5.81, 8.96], [5.04, 2.97, 9.75], [5.05, 0.02, 10.43], [5.01, 7.88, 11.2], [5.03, 5.03, 11.72], [3.74, 10.34, 12.96], [3.63, 2.45, 13.41], [3.6, 5.25, 14.26], [5.1, 7.96, 14.8], [3.64, 0.37, 15.68], [3.62, 3.18, 16.37], [3.62, 6.05, 17.08], [3.62, 8.85, 17.77], [3.62, 1.13, 18.49], [3.62, 3.98, 19.18], [3.62, 6.84, 19.91], [3.62, 9.68, 20.62], [3.61, 1.95, 21.29], [3.61, 4.76, 21.99], [3.61, 7.61, 22.76], [3.61, 10.57, 23.42], [7.93, 10.25, 2.63], [7.93, 7.42, 3.34], [7.92, 4.54, 4.07], [7.92, 1.74, 4.74], [7.92, 9.46, 5.45], [7.92, 6.6, 6.16], [7.92, 3.74, 6.88], [7.92, 0.91, 7.6], [7.91, 8.64, 8.25], [7.9, 5.81, 8.96], [7.93, 2.97, 9.74], [7.93, 0.01, 10.43], [7.87, 7.89, 11.19], [7.92, 5.02, 11.72], [6.55, 10.2, 12.9], [6.52, 2.41, 13.41], [6.5, 5.25, 14.26], [7.96, 7.96, 14.77], [6.53, 0.35, 15.67], [6.51, 3.18, 16.36], [6.5, 6.05, 17.08], [6.51, 8.85, 17.77], [6.51, 1.13, 18.48], [6.5, 3.98, 19.18], [6.5, 6.84, 19.91], [6.5, 9.68, 20.62], [6.5, 1.95, 21.29], [6.5, 4.76, 21.99], [6.5, 7.61, 22.76], [6.49, 10.57, 23.42], [0.72, 8.63, 2.15], [0.72, 5.76, 2.94], [0.71, 2.99, 3.76], [0.71, 0.1, 4.28], [0.71, 7.83, 4.98], [0.71, 4.98, 5.71], [0.71, 2.11, 6.42], [0.7, 9.87, 7.09], [0.7, 7.01, 7.78], [0.7, 4.16, 8.51], [0.73, 1.33, 9.3], [0.68, 9.01, 9.83], [0.67, 6.23, 10.6], [0.72, 3.44, 11.23], [2.2, 1.1, 12.34], [2.13, 6.48, 13.34], [2.16, 3.93, 13.45], [2.18, 9.97, 14.53], [2.18, 1.98, 15.19], [2.17, 4.82, 15.95], [2.18, 7.61, 16.78], [2.18, 10.5, 17.32], [2.18, 2.76, 18.02], [2.17, 5.61, 18.73], [2.17, 8.47, 19.44], [2.17, 0.72, 20.13], [2.17, 3.56, 20.82], [2.17, 6.41, 21.54], [2.17, 9.24, 22.31], [2.17, 1.57, 22.91], [2.16, 4.3, 23.66], [3.6, 8.63, 2.15], [3.6, 5.76, 2.94], [3.6, 2.99, 3.76], [3.6, 0.1, 4.28], [3.6, 7.83, 4.99], [3.6, 4.98, 5.71], [3.6, 2.11, 6.42], [3.6, 9.87, 7.1], [3.59, 7.01, 7.78], [3.6, 4.16, 8.52], [3.61, 1.34, 9.3], [3.58, 9.02, 9.89], [3.55, 6.26, 10.61], [3.6, 3.45, 11.24], [5.11, 1.19, 12.32], [5.03, 6.58, 13.27], [5.07, 3.96, 13.44], [5.11, 9.95, 14.47], [5.08, 1.98, 15.18], [5.06, 4.83, 15.95], [5.07, 7.6, 16.79], [5.07, 10.5, 17.31], [5.06, 2.76, 18.01], [5.06, 5.61, 18.73], [5.06, 8.47, 19.44], [5.06, 0.72, 20.13], [5.06, 3.56, 20.82], [5.06, 6.41, 21.54], [5.05, 9.24, 22.31], [5.05, 1.57, 22.91], [5.05, 4.3, 23.66], [6.49, 8.63, 2.15], [6.48, 5.76, 2.94], [6.48, 2.99, 3.76], [6.48, 0.1, 4.28], [6.48, 7.83, 4.99], [6.48, 4.98, 5.71], [6.48, 2.11, 6.42], [6.48, 9.87, 7.1], [6.47, 7.02, 7.8], [6.47, 4.17, 8.52], [6.49, 1.33, 9.3], [6.46, 9.02, 9.88], [6.44, 6.29, 10.63], [6.49, 3.47, 11.23], [7.99, 1.09, 12.34], [7.94, 6.53, 13.28], [7.94, 3.93, 13.44], [7.98, 9.94, 14.44], [7.96, 1.96, 15.17], [7.94, 4.83, 15.94], [7.95, 7.6, 16.78], [7.95, 10.5, 17.31], [7.95, 2.76, 18.01], [7.94, 5.61, 18.73], [7.94, 8.47, 19.44], [7.94, 0.72, 20.13], [7.94, 3.56, 20.82], [7.94, 6.41, 21.54], [7.94, 9.24, 22.31], [7.94, 1.57, 22.91], [7.94, 4.3, 23.66], [2.69, 8.78, 12.5]]}, "run_times": ["search for forms and paths on the learned potential PET-MAD (217 atoms): 10,052 s on 16 vCPUs (AMD EPYC).", "r²SCAN relaxations of forms, paths and saddles in our DFT code, 13 runs (217 atoms): 39 to 263 s each on one H100.", "force constants on the learned potential PET-MAD, from which DFT's optimiser starts, 11 runs (217 atoms): 57 to 326 s each on 8 vCPUs (AMD EPYC, Intel Xeon).", "search for forms and paths on the learned potential PET-MAD, 11 runs (129 to 217 atoms): 4 to 3,038 s each on 8 vCPUs (AMD EPYC, Intel Xeon).", "r²SCAN single point, with a search for lower electronic states, in our DFT code, 10 runs (129 to 217 atoms): 39 to 120 s each on one H100.", "PBEsol stresses of the perfect crystal, for its lattice, in our DFT code (2 atoms): 7 s on 16 vCPUs (AMD EPYC).", "PBEsol single point, with a search for lower electronic states, in our DFT code, 7 runs (129 to 217 atoms): 30 to 45 s each on one H100.", "RPBE stresses of the perfect crystal, for its lattice, in our DFT code (2 atoms): 10 s on 16 vCPUs (AMD EPYC).", "RPBE single point, with a search for lower electronic states, in our DFT code, 7 runs (129 to 217 atoms): 24 to 53 s each on one H100.", "r²SCAN relaxations of forms, paths and saddles in our DFT code, 2 runs (129 atoms): 661 to 1,578 s each on 8 vCPUs (AMD EPYC, Intel Xeon).", "r²SCAN single point, with a search for lower electronic states, in our DFT code (128 atoms): 2,145 s on 16 vCPUs (Intel Xeon).", "PBEsol single point, with a search for lower electronic states, in our DFT code (128 atoms): 1,589 s on 16 vCPUs (Intel Xeon).", "RPBE single point, with a search for lower electronic states, in our DFT code (128 atoms): 1,427 s on 16 vCPUs (Intel Xeon)."]}